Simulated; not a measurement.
{"title": "Ordered monolayers of R–PO(OH)₂ (R = octyl) on bare tetragonal SrTiO₃(001), TiO₂-ended", "method": "Plane-wave PAW DFT in VASP 6.6.1, at 0 K with no vibrations. rev-vdW-DF2 relaxed the structures, and r²SCAN+rVV10, optB88-vdW and BEEF-vdW are single points on those. The three vdW-DFs use VASP's recommended PAW datasets at 500 eV, and r²SCAN+rVV10 harder ones at 600 eV. The single points have real-space projectors, a dipole correction and on a metal a finer mesh of k-points than the relaxations. Smearing is Gaussian, of 0.15 eV on a metal and otherwise 0.03, and energies are extrapolated to none. At each density, rigid molecules with extended chains were packed from random starts, the learned potential PET-MAD-S with D3 relaxed and varied the best of those, and DFT relaxed the lowest few. The free molecule is the lowest of up to four conformers, with its chain extended. A second search on the potential began from the lowest arrangements of the heads and their protons that it had found with ethyl tails.", "known_errors": "This kind of calculation missed our marks against measured monolayers, each of which was compared at its measured density, or else at the one with the lowest energy per molecule. For 33 layers the change of work function was off by 0.5 to 0.6 eV (69 to 87%, by the functional), mostly too negative, which is about as poor as guessing one value. Only 8 of those were measured from a clean face, and there rev-vdW-DF2 was off by 0.4 eV (56%). The tilts of 22 were off by 23° (109%), mostly too large. The thicknesses of 13 were off by 18%, and the densities of 18 by 19%, both mostly too small. The energies are unchecked. A second, harder search of 55 random layers found a packing over 0.1 eV lower for 3 of them, by up to 0.3 eV (16%). It moved their changes of work function, which depend strongly on the packing, by about 0.14 eV (12%) on average, and by up to 1.6 eV. Finer k-points moved 16 layers' energies by at most 0.02 eV (0.3% on average). The layer is a perfect crystal with at most three molecules in its cell, on a flat face. So small a cell can space the heads unevenly, which overstates a layer's crowding. A real layer has disordered chains, domains and pinholes, and may rebuild the face, as thiolates do on Cu, Ag and Au by binding adatoms. The search started from the stated form of the head, with acidic protons free to move, so another form may be lower. No barrier to forming the layer, or to its falling apart, was calculated. The energies leave out the entropy that a gas loses on binding, and any solvent, so they don't by themselves say which density forms. ", "face": {"name": "bare tetragonal SrTiO₃(001), TiO₂-ended", "made": "The slab was cut from the bulk crystal, with 5 planes, of which the lowest 2 are held. Its back is bare and relaxed. It keeps the lattice constants of r²SCAN+rVV10, and was relaxed again in each layer's own cell.", "caveat": "This slab is the plain cut of the crystal's low-temperature form, and leaves out any reconstruction of the real face."}, "molecule": {"formula": "C₈H₁₉O₃P", "smiles": "OP(=O)(O)CCCCCCCC", "R": "octyl"}, "equation": "R–PO(OH)₂ → RPO₃H* + H*", "notation": "* marks what is on the face, and a negative energy is downhill from the clean face and the gas. The H* is on one of the face's anions. A tilt is from the face's normal, and the thickness runs from the clean face's highest atom to each molecule's highest, both other than H, and is averaged over the cell's molecules. The change of work function is that of the vacuum level over the face, against that under the slab. It leaves out band bending.", "layers": [{"molecules_per_nm²": 4.95, "area_per_molecule_Å²": 20.2, "molecules_in_the_cell": 3, "k_points": "3×2", "energy_of_the_equation_per_molecule_eV": {"rev-vdW-DF2": -3.04, "r²SCAN+rVV10": -3.33, "optB88-vdW": -3.47, "BEEF-vdW": -2.37}, "energy_per_area_in_rev-vdW-DF2_eV_per_nm²": -15.1, "change_of_work_function_eV": {"rev-vdW-DF2": -0.75, "r²SCAN+rVV10": -0.64, "optB88-vdW": -0.74, "BEEF-vdW": -0.65}, "tilt_of_each_tail_degrees": [28, 30, 27], "thickness_Å": 12.3, "gauche_bonds_within_the_cell's_tails": 0, "each_molecule's_bonds_to_the_face_Å": ["O–Ti 1.94", "O–Ti 1.99", "O–Ti 2.01, O–Ti 2.03"], "packings_relaxed_with_the_potential": 480, "DFT's_other_packings_above_it_eV_per_molecule": [0.02, 0.09], "doubts": ["Some of these results are doubtful; see the notes after them."], "notes_on_the_results": {"doubts": ["A proton has passed between the cell's heads, which hold 0 and 1 and 2 acidic H, so the equation gives only their average form."]}}, {"molecules_per_nm²": 3.3, "area_per_molecule_Å²": 30.3, "molecules_in_the_cell": 1, "k_points": "3×3", "energy_of_the_equation_per_molecule_eV": {"rev-vdW-DF2": -3.68, "r²SCAN+rVV10": -4.02, "optB88-vdW": -4.11, "BEEF-vdW": -3.16}, "energy_per_area_in_rev-vdW-DF2_eV_per_nm²": -12.2, "change_of_work_function_eV": {"rev-vdW-DF2": -0.92, "r²SCAN+rVV10": -0.84, "optB88-vdW": -0.91, "BEEF-vdW": -0.85}, "tilt_of_each_tail_degrees": [56], "thickness_Å": 8.8, "gauche_bonds_within_the_cell's_tails": 0, "each_molecule's_bonds_to_the_face_Å": ["O–Ti 1.99, O–Ti 2.01"], "packings_relaxed_with_the_potential": 236, "DFT's_other_packings_above_it_eV_per_molecule": [0.01, 0.06]}, {"molecules_per_nm²": 2.2, "area_per_molecule_Å²": 45.4, "molecules_in_the_cell": 2, "k_points": "2×2", "energy_of_the_equation_per_molecule_eV": {"rev-vdW-DF2": -3.54, "r²SCAN+rVV10": -3.87, "optB88-vdW": -3.87, "BEEF-vdW": -3.12}, "energy_per_area_in_rev-vdW-DF2_eV_per_nm²": -7.8, "change_of_work_function_eV": {"rev-vdW-DF2": -0.67, "r²SCAN+rVV10": -0.6, "optB88-vdW": -0.66, "BEEF-vdW": -0.61}, "tilt_of_each_tail_degrees": [54, 55], "thickness_Å": 9.0, "gauche_bonds_within_the_cell's_tails": 0, "each_molecule's_bonds_to_the_face_Å": ["O–Ti 1.97, O–Ti 2.00", "O–Ti 1.97, O–Ti 1.99"], "packings_relaxed_with_the_potential": 458, "DFT's_other_packings_above_it_eV_per_molecule": [0.0, 0.11]}], "between_the_densities": {"molecules_per_nm²_with_the_lowest_energy_per_molecule": {"rev-vdW-DF2": 3.3, "r²SCAN+rVV10": 3.3, "optB88-vdW": 3.3, "BEEF-vdW": 3.3}, "one_density_is_within_0.05_eV_of_the_lowest_in_every_method": true, "energy_of_each_added_molecule_eV": {"from 2.20 to 3.30 per nm²": {"rev-vdW-DF2": -4.0, "r²SCAN+rVV10": -4.3, "optB88-vdW": -4.6, "BEEF-vdW": -3.2}, "from 3.30 to 4.95 per nm²": {"rev-vdW-DF2": -1.8, "r²SCAN+rVV10": -1.9, "optB88-vdW": -2.2, "BEEF-vdW": -0.8}}, "note": "An added molecule's energy is a small difference between two layers, which magnifies their errors several times."}, "structure_of_one_layer": {"molecules_per_nm²": 4.95, "cell_Å": [[5.502, 0.0, 0.0], [0.0, 11.005, 0.0], [0.0, 0.0, 42.0]], "atoms_Å": ["Ti 2.75 2.67 1.09 held", "Ti 5.50 10.92 1.09 held", "O 1.37 1.44 1.02 held", "O 4.13 4.18 1.00 held", "O 4.11 1.43 1.01 held", "O 1.38 4.19 1.01 held", "Sr 5.50 2.71 2.84 held", "Sr 2.74 10.96 2.84 held", "O 2.76 2.79 2.94 held", "O 5.49 0.02 2.94 held", "Ti 5.47 10.98 4.93", "Ti 2.73 2.71 4.95", "O 4.19 4.09 4.94", "O 1.31 1.45 4.89", "O 1.43 4.19 4.98", "O 4.07 1.32 4.82", "Sr 2.72 11.01 6.82", "Sr 5.44 2.68 6.83", "O -0.07 0.12 6.90", "O 2.87 2.61 6.86", "Ti 2.58 2.74 8.85", "Ti 5.52 10.96 8.87", "O 1.52 1.26 8.73", "O 4.02 4.31 8.70", "O 4.33 1.63 9.08", "O 1.28 4.01 8.41", "Ti 2.75 8.17 1.09 held", "Ti 5.50 5.42 1.09 held", "O 1.37 6.94 1.02 held", "O 4.13 9.68 1.00 held", "O 4.11 6.93 1.01 held", "O 1.38 9.69 1.01 held", "Sr 5.50 8.21 2.84 held", "Sr 2.74 5.46 2.84 held", "O 2.76 8.29 2.94 held", "O 5.49 5.52 2.94 held", "Ti 5.48 5.48 4.93", "Ti 2.74 8.20 4.94", "O 4.18 9.58 4.95", "O 1.32 6.96 4.86", "O 1.43 9.70 4.99", "O 4.06 6.83 4.84", "Sr 2.73 5.49 6.83", "Sr 5.48 8.27 6.82", "O -0.03 5.70 6.87", "O 2.80 8.11 6.93", "Ti 2.76 8.43 8.88", "Ti 5.46 5.33 8.78", "O 1.84 6.64 8.97", "O 4.05 9.80 8.68", "O 4.62 7.16 9.00", "O 1.30 9.51 8.68", "O 6.53 -1.40 12.77", "P 6.15 -0.00 12.22", "O 7.50 0.82 12.26", "O 5.57 -0.11 10.82", "C 4.93 0.67 13.34", "C 5.11 0.40 14.84", "C 3.89 0.93 15.60", "C 3.91 0.70 17.10", "C 2.69 1.30 17.79", "C 2.67 1.13 19.31", "C 1.45 1.79 19.96", "C 1.43 1.66 21.48", "H 0.57 8.81 12.19", "H 3.98 0.22 13.00", "H 4.82 1.74 13.13", "H 6.03 0.89 15.21", "H 5.23 -0.68 15.03", "H 2.98 0.46 15.17", "H 3.78 2.01 15.39", "H 4.84 1.14 17.53", "H 3.97 -0.39 17.32", "H 2.63 2.38 17.55", "H 1.78 0.85 17.36", "H 2.68 0.05 19.56", "H 3.59 1.56 19.75", "H 0.53 1.34 19.54", "H 1.43 2.86 19.68", "H 0.55 2.15 21.92", "H 2.33 2.13 21.93", "H 1.42 0.60 21.79", "O 3.57 6.06 11.74", "P 3.87 7.63 11.83", "O 5.35 7.87 11.50", "O 2.90 8.34 10.86", "C 3.58 8.16 13.53", "C 2.48 7.49 14.36", "C 2.31 8.30 15.65", "C 1.22 7.81 16.61", "C 1.13 8.70 17.85", "C 0.05 8.28 18.85", "C -0.03 9.21 20.07", "C -1.09 8.80 21.08", "H 5.15 7.60 9.72", "H 3.37 9.24 13.45", "H 4.55 8.04 14.03", "H 2.76 6.45 14.59", "H 1.53 7.46 13.81", "H 2.09 9.35 15.38", "H 3.28 8.32 16.19", "H 1.43 6.77 16.92", "H 0.25 7.80 16.09", "H 2.11 8.71 18.36", "H 0.94 9.75 17.53", "H -0.93 8.26 18.35", "H 0.24 7.25 19.19", "H -0.23 10.24 19.72", "H 0.96 9.25 20.56", "H -1.14 9.51 21.92", "H -0.89 7.80 21.49", "H -2.09 8.77 20.61", "O 5.19 2.71 11.25", "P 6.32 3.70 11.38", "O 7.66 3.12 10.77", "O 5.93 5.08 10.74", "C 6.71 3.99 13.13", "C 5.53 4.48 13.97", "C 5.74 4.28 15.48", "C 4.55 4.78 16.30", "C 4.69 4.57 17.81", "C 3.50 5.10 18.60", "C 3.62 4.92 20.11", "C 2.40 5.47 20.87", "H 4.73 2.08 9.93", "H 7.56 4.70 13.16", "H 7.09 3.03 13.51", "H 4.60 3.95 13.67", "H 5.35 5.55 13.77", "H 6.66 4.80 15.80", "H 5.91 3.21 15.68", "H 3.63 4.29 15.95", "H 4.41 5.86 16.11", "H 4.82 3.49 18.02", "H 5.62 5.06 18.17", "H 3.36 6.17 18.37", "H 2.57 4.60 18.24", "H 4.53 5.43 20.46", "H 3.76 3.85 20.34", "H 2.51 5.35 21.96", "H 1.48 4.94 20.57", "H 2.26 6.54 20.66", "H 2.11 12.60 11.63", "H 2.10 6.24 9.83", "H 4.39 5.57 11.42"]}, "run_times": ["rev-vdW-DF2 relaxation of a molecule in VASP, with the learned potential PET-MAD-S choosing the steps, 4 runs (31 atoms): 406 to 775 s each on 32 vCPUs (AMD EPYC).", "single points of a molecule in VASP, in rev-vdW-DF2, optB88-vdW, BEEF-vdW (31 atoms): 419 s on 32 vCPUs (AMD EPYC).", "single points of a molecule in VASP, in r²SCAN+rVV10 (31 atoms): 472 s on 32 vCPUs (AMD EPYC).", "search over packings with the learned potential PET-MAD-S and D3, 20 runs (91 to 145 atoms): 774 to 2,080 s each on 32 vCPUs (AMD EPYC, Intel Xeon).", "rev-vdW-DF2 relaxation in VASP, with the learned potential PET-MAD-S choosing the steps, 13 runs (52 to 145 atoms): 230 to 3,554 s each on 32 vCPUs (AMD EPYC, Intel Xeon).", "single points in VASP, in rev-vdW-DF2, optB88-vdW, BEEF-vdW, 5 runs (52 to 145 atoms): 376 to 2,363 s each on 32 vCPUs (AMD EPYC, Intel Xeon).", "single points in VASP, in r²SCAN+rVV10, 6 runs (26 to 145 atoms): 439 to 3,096 s each on 32 vCPUs (AMD EPYC, Intel Xeon).", "single points in VASP, in rev-vdW-DF2, with spin, 3 runs (57 to 145 atoms): 323 to 1,371 s each on 32 vCPUs (AMD EPYC, Intel Xeon).", "search over packings with the learned potential PET-MAD-S and D3, 10 runs (39 to 57 atoms): 224 to 626 s each on 16 vCPUs (AMD EPYC, Intel Xeon).", "rev-vdW-DF2 relaxation in VASP, with the learned potential PET-MAD-S choosing the steps, 2 runs (26 atoms): 389 to 897 s each on 16 vCPUs (AMD EPYC).", "single points in VASP, in rev-vdW-DF2, optB88-vdW, BEEF-vdW (26 atoms): 370 s on 16 vCPUs (AMD EPYC)."]}